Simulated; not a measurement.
{"subject": "a clean grain boundary", "material": "TiN (rock salt)", "boundary": "Σ5 (001) twist boundary", "method": "Plane-wave PAW DFT in our DFT code, at 0 K, without vibrations or spin–orbit coupling. The cell is a periodic bicrystal of 116 atoms, with two equivalent boundaries about 13 Å apart. r²SCAN relaxed its atoms (to 0.01 eV/Å, from a shaken start in place of the program's test for saddles) and its third vector, with the other two held at r²SCAN's bulk lattice. The boundary's energy is the bicrystal's excess over the perfect crystal, on the same k-points in the plane. The work of separation is the energy to part one boundary into two faces in the same repeat, so it has no plastic work and no larger reconstruction. The faces are as the cut leaves them, and may keep part of the boundary. r²SCAN relaxed the faces on a coarser mesh, and their energy is on the bicrystal's. The values in PBEsol and RPBE are single points on r²SCAN's structures, scaled evenly to each method's own bulk volume. The bicrystal's mesh has 98 k-points, a Gaussian smearing of 0.15 eV is extrapolated to none, and the smooth cutoff's middle is 510 eV in r²SCAN, 480 eV in PBEsol and 480 eV in RPBE. The search for lower electronic states was on for these energies.", "search": "Potentials only proposed the structures. 3,110 trials, many with annealing, varied the grains' slide and the boundary's number of atoms, in repeats of up to 2 coincidence cells, at the crystal's own composition. Most ran on the learned potential NEP89, and the learned potential PET-MAD ranked the best. The first two searches, which were independent, ended on the same energy. r²SCAN relaxed 5 candidates, and this is the lowest that ended soundly, or the simplest within 0.003 J/m² plus 0.7% of it. The cut is the weakest that the potential found among 88 flat and wavy ones.", "lab_check": "Our energies of conducting compounds' boundaries have no lab check, as we found no usable measurement.", "our_tests": "These are of samples from all our crystals. Of 62 boundaries searched again, about three times as long and from other seeds, 4 fell by 3 to 5% in energy and no other by over 1%. In 30, grains 1.7 times as thick changed the energy by 1.3% on average (at most 6.5%), and the excess volume by 0.03 Å (10% of its mean). Relaxing 13 again, with no symmetry and the program's own tolerances and test for saddles, left 12 within 0.5%, while one grain of the other transformed. On six, VASP's r²SCAN was within 3% of our DFT code's in the work of separation, and in the energy within 4%, or 0.003 J/m² for a twin of 0.02.", "doubts": ["Its work of separation is an upper bound, as a larger repeat or a further search may find a weaker cut."], "geometry": {"disorientation_deg": 36.9, "lower_grain's_directions": {"x": "[310]", "y": "[-130]"}, "r²SCAN_lattice_constants_A": [4.232, 4.232, 4.232], "in_series": ["twist on (001), at 36.9° (the twist angle)"]}, "boundary_energy_J_m2": {"r²SCAN": 2.335, "PBEsol": 2.429, "RPBE": 1.972}, "r²SCAN_form": {"about": "A bond joins unlike atoms within 2.64 Å, so any between like atoms go uncounted. An atom is disturbed if its nearest shells, of twelve or more atoms, lie, as a root mean square, over a tenth of the shortest bond from their places in either grain. A hole's radius is the distance from its middle to the nearest nucleus. Counts are for one boundary.", "excess_volume_A3_per_A2": 0.51, "repeat_in_coincidence_cells": 1, "repeat's_area_A2": 44.8, "the_boundary's_plane_is": "no mirror or glide plane", "disturbed_atoms_per_nm2": 62.5, "net_bonds_missing_per_nm2": 13.4, "bonds_cut_in_separation_per_nm2": 17.9, "shortest_distances_A": {"bicrystal": {"N–N": 2.7, "N–Ti": 1.93, "Ti–Ti": 2.76}, "bulk": {"N–N": 2.99, "N–Ti": 2.12, "Ti–Ti": 2.99}}, "roomiest_hole's_radius_A": {"bicrystal": 2.26, "bulk": 1.83}}, "r²SCAN_sites": {"about": "The 10 most disturbed of the boundary's unlike sites, and then the bulk's.", "columns": ["element", "height_over_the_boundary_A", "in_each_repeat", "bonds", "shortest_bond_A", "mean_bond_A", "voronoi_volume_A3", "bader_charge_e"], "rows": [["Ti", -0.18, 4, 5, 1.93, 2.07, 10.9, 1.75], ["N", -0.15, 4, 5, 1.93, 2.07, 10.9, -1.73], ["Ti", 2.17, 1, 5, 1.98, 2.11, 11.8, 1.77], ["N", 2.08, 1, 5, 2.06, 2.14, 12.3, -1.76], ["N", 2.03, 4, 6, 2.05, 2.14, 9.6, -1.81], ["Ti", 2.06, 4, 6, 2.05, 2.14, 9.7, 1.81], ["Ti", -2.38, 1, 5, 2.01, 2.09, 11.8, 1.63], ["Ti", -2.27, 4, 6, 2.09, 2.12, 9.5, 1.82], ["N", -2.34, 1, 5, 2.09, 2.1, 11.7, -1.74], ["N", -2.27, 4, 6, 2.1, 2.12, 9.5, -1.84], ["Ti", "bulk", null, 6, 2.12, 2.12, 9.5, 1.83], ["N", "bulk", null, 6, 2.12, 2.12, 9.5, -1.83]]}, "r²SCAN_other_forms": [{"repeat_in_coincidence_cells": 1, "boundary_energy_J_m2": 2.425, "excess_volume_A3_per_A2": 0.62}, {"repeat_in_coincidence_cells": 2, "boundary_energy_J_m2": 2.627, "excess_volume_A3_per_A2": 0.67}], "r²SCAN_structure": {"about": "The relaxed bicrystal, in Cartesian Å. One boundary lies at z = 12.78, and the other at about 0.", "cell": [[6.692, 0.0, 0.0], [0.0, 6.692, 0.0], [0.0, 0.0, 25.565]], "atoms": ["Ti 6.02 4.71 2.03", "Ti 1.98 6.02 2.03", "Ti 4.71 0.67 2.03", "Ti 0.67 1.98 2.03", "N 5.35 2.67 2.03", "N 4.02 5.35 2.03", "N 1.34 4.02 2.03", "N 2.67 1.34 2.03", "N 0.00 0.00 2.10", "Ti 3.35 3.35 2.14", "Ti 1.33 4.03 4.13", "Ti 5.37 2.66 4.13", "Ti 4.03 5.37 4.13", "Ti 2.66 1.33 4.13", "N 3.35 3.35 4.15", "N 0.67 2.01 4.15", "N 4.68 0.67 4.15", "N 6.02 4.68 4.15", "N 2.01 6.02 4.15", "Ti 0.00 0.00 4.20", "N 0.00 0.00 6.27", "N 1.34 4.02 6.27", "N 5.35 2.67 6.27", "N 2.67 1.34 6.27", "N 4.02 5.35 6.27", "Ti 4.68 0.66 6.27", "Ti 2.01 6.03 6.27", "Ti 3.35 3.35 6.27", "Ti 6.03 4.68 6.27", "Ti 0.66 2.01 6.27", "Ti 0.00 0.00 8.34", "N 6.02 4.68 8.39", "N 2.01 6.02 8.39", "N 0.67 2.01 8.39", "N 4.68 0.67 8.39", "N 3.35 3.35 8.39", "Ti 5.37 2.66 8.41", "Ti 1.33 4.03 8.41", "Ti 2.66 1.33 8.41", "Ti 4.03 5.37 8.41", "Ti 3.35 3.35 10.40", "N 0.00 0.00 10.45", "N 1.34 4.02 10.51", "N 2.67 1.34 10.51", "N 5.35 2.67 10.51", "N 4.02 5.35 10.51", "Ti 0.67 1.98 10.52", "Ti 4.71 0.67 10.52", "Ti 1.98 6.02 10.52", "Ti 6.02 4.71 10.52", "Ti 4.27 5.61 12.60", "Ti 1.08 4.27 12.60", "Ti 5.61 2.42 12.60", "Ti 2.42 1.08 12.60", "N 0.88 2.24 12.63", "N 2.24 5.81 12.63", "N 4.45 0.88 12.63", "N 5.81 4.45 12.63", "N 2.02 0.70 14.81", "N 0.70 4.67 14.81", "N 4.67 6.00 14.81", "N 6.00 2.02 14.81", "Ti 5.38 4.07 14.84", "Ti 4.07 1.32 14.84", "Ti 2.62 5.38 14.84", "Ti 1.32 2.62 14.84", "N 3.35 3.35 14.86", "Ti 0.00 0.00 14.95", "Ti 3.35 3.35 16.92", "Ti 2.03 0.70 16.93", "Ti 6.00 2.03 16.93", "Ti 0.70 4.66 16.93", "Ti 4.66 6.00 16.93", "N 0.00 0.00 16.93", "N 5.36 4.02 16.94", "N 2.67 5.36 16.94", "N 1.33 2.67 16.94", "N 4.02 1.33 16.94", "N 3.35 3.35 19.05", "N 2.01 0.67 19.05", "N 4.68 6.02 19.05", "N 6.02 2.01 19.05", "N 0.67 4.68 19.05", "Ti 1.33 2.67 19.05", "Ti 5.36 4.02 19.05", "Ti 0.00 0.00 19.05", "Ti 2.67 5.36 19.05", "Ti 4.02 1.33 19.05", "N 1.33 2.67 21.17", "N 4.02 1.33 21.17", "N 5.36 4.02 21.17", "N 2.67 5.36 21.17", "N 0.00 0.00 21.18", "Ti 4.66 6.00 21.18", "Ti 0.70 4.66 21.18", "Ti 6.00 2.03 21.18", "Ti 2.03 0.70 21.18", "Ti 3.35 3.35 21.19", "Ti 0.00 0.00 23.15", "N 3.35 3.35 23.25", "Ti 1.32 2.62 23.27", "Ti 2.62 5.38 23.27", "Ti 4.07 1.32 23.27", "Ti 5.38 4.07 23.27", "N 4.67 6.00 23.29", "N 6.00 2.02 23.29", "N 2.02 0.70 23.29", "N 0.70 4.67 23.29", "N 5.81 4.45 25.47", "N 4.45 0.88 25.47", "N 2.24 5.81 25.47", "N 0.88 2.24 25.47", "Ti 2.42 1.08 25.50", "Ti 5.61 2.42 25.50", "Ti 1.08 4.27 25.50", "Ti 4.27 5.61 25.50"]}, "run_times": ["search for the boundary's low forms, on the learned potential NEP89 (in LAMMPS) and the learned potential PET-MAD, 5 runs: 1,315 to 1,529 s each on 16 vCPUs (AMD EPYC).", "r²SCAN relaxation of the bulk, in our DFT code (2 atoms): 16 s on 16 vCPUs (AMD EPYC).", "r²SCAN relaxation of one form of the boundary, with single points of it and of the perfect crystal, in our DFT code, 3 runs (116 to 120 atoms): 196 to 375 s each on 16 vCPUs (AMD EPYC).", "r²SCAN relaxation of one form of the boundary, with single points of it and of the perfect crystal, in our DFT code, 2 runs (130 to 228 atoms): 376 to 529 s each on 32 vCPUs (AMD EPYC).", "choice of the supercell (232 atoms): 2 s on 16 vCPUs (AMD EPYC).", "r²SCAN relaxation of the boundary's supercell, in our DFT code, 2 runs (232 atoms): 23 to 62 s each on 32 vCPUs (AMD EPYC).", "search for the weakest cut, on the learned potential PET-MAD (116 atoms): 67 s on 16 vCPUs (AMD EPYC).", "r²SCAN relaxation and single point of the cleaved cell, in our DFT code (116 atoms): 397 s on 32 vCPUs (AMD EPYC).", "r²SCAN single points of the bicrystal and the perfect crystal, in our DFT code, 3 runs (116 to 228 atoms): 317 to 1,751 s each on 32 vCPUs (AMD EPYC, Intel Xeon).", "PBEsol relaxation of the bulk, in our DFT code (2 atoms): 14 s on 16 vCPUs (AMD EPYC).", "PBEsol single points of the bicrystal and the perfect crystal, in our DFT code (116 atoms): 178 s on 16 vCPUs (AMD EPYC).", "PBEsol single point of the cleaved cell, in our DFT code (116 atoms): 149 s on 32 vCPUs (AMD EPYC).", "RPBE relaxation of the bulk, in our DFT code (2 atoms): 17 s on 16 vCPUs (AMD EPYC).", "RPBE single points of the bicrystal and the perfect crystal, in our DFT code (116 atoms): 198 s on 16 vCPUs (AMD EPYC).", "RPBE single point of the cleaved cell, in our DFT code (116 atoms): 158 s on 32 vCPUs (AMD EPYC).", "r²SCAN single points of the bicrystal and the perfect crystal, in our DFT code, in which at least one calculation stopped for want of memory: 1,357 s on 32 vCPUs (AMD EPYC)."]}